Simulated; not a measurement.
{"series": "Diffusion of Pb along grain boundaries of Cu (fcc)", "what_changes": "the boundary", "about": "These values are gathered from the members' own records, and the series may have further members that aren't given here. A pair of members is compared in the methods that have both. The methods disagree on it if two put it in opposite orders, each by more than any stated margin, and it's otherwise too close to tell if one is within that margin. Signs are counted likewise. A percentage is null where the mean size is within the margin. Agreement between methods doesn't show that they're right.", "quantities": [{"quantity": "activation energy in the easiest direction, in eV", "methods_and_checks": ["r²SCAN forms and saddles in the DFT code, from a learned potential's search, with the other methods as single points on those structures, scaled to their own lattices. They're at 0 K, with one defect in a small periodic cell. Each activation energy counts from the lowest state in its own cell, so a boundary that binds the mover can have a higher one than the crystal and still carry more. H, B, C, N and O were made to travel only as interstitials. This sort missed its lab check, of activation energies in metals. Differences between guests in one metal were off by 0.41 eV, or 148% of their measured size. Differences between metals' self-diffusion were off by 0.50 eV, or 54% of their measured size. Most guests' measurements are of the triple product, which includes segregation, and were compared with the route's top over the guest in the perfect crystal. The median of three of our higher-energy boundaries stood for a polycrystal. Each was taken in its easiest direction, though a real polycrystal needs the harder ones too."], "members": [{"member": "Σ3 (111)[1-10] symmetric tilt boundary", "r²SCAN": 1.48, "PBEsol": 1.59, "RPBE": 1.27}, {"member": "Σ11 (113)[1-10] symmetric tilt boundary", "r²SCAN": 1.29, "PBEsol": 1.38, "RPBE": 1.09}, {"member": "Σ5 (310)[001] symmetric tilt boundary", "note": "For Pb as an interstitial, or on a site beside an interstitial Cu atom, at the boundary: in this narrow cell it can travel through its periodic image, by a closed row of displaced atoms or by leaving a part of itself behind, which is no lone defect's route. Such forms, and the hops whose proposed paths do so, were set aside. ", "r²SCAN": 1.61, "PBEsol": 1.66, "RPBE": 1.47}, {"member": "Σ5 (210)[001] symmetric tilt boundary", "note": "For Pb in place of Cu, with one Cu vacancy, at the boundary: its highest hop along [001] moves 5 atoms at once, by 8.9 Å in all, in a cell only 8.8 Å wide, so its barrier may depend on that width.", "r²SCAN": 1.53, "PBEsol": 1.64, "RPBE": 1.36}], "agreement": {"margin": 0.05, "all methods": {"on_each_member's_sign": {"agree": 4, "disagree": 0}, "on_each_pair's_order": {"agree": 4, "disagree": 0, "too_close_to_tell": 2}}, "PBEsol against r²SCAN": {"on_each_member's_sign": {"agree": 4, "disagree": 0}, "on_each_pair's_order": {"agree": 4, "disagree": 0, "too_close_to_tell": 2}, "mean_difference": 0.09, "mean_absolute_difference_as_percent_of_the_mean_size": 6.1, "mean_absolute_difference_in_changes_between_members_as_percent_of_their_mean_size": 19.8}, "RPBE against r²SCAN": {"on_each_member's_sign": {"agree": 4, "disagree": 0}, "on_each_pair's_order": {"agree": 5, "disagree": 0, "too_close_to_tell": 1}, "mean_difference": -0.18, "mean_absolute_difference_as_percent_of_the_mean_size": 12.2, "mean_absolute_difference_in_changes_between_members_as_percent_of_their_mean_size": 23.8}}}, {"quantity": "segregation energy of the lowest state, in eV (negative where it's bound)", "methods_and_checks": ["r²SCAN forms and saddles in the DFT code, from a learned potential's search, with the other methods as single points on those structures, scaled to their own lattices. They're at 0 K, with one defect in a small periodic cell. Each activation energy counts from the lowest state in its own cell, so a boundary that binds the mover can have a higher one than the crystal and still carry more. H, B, C, N and O were made to travel only as interstitials. This sort missed its lab check, of activation energies in metals. Differences between guests in one metal were off by 0.41 eV, or 148% of their measured size. Differences between metals' self-diffusion were off by 0.50 eV, or 54% of their measured size. Most guests' measurements are of the triple product, which includes segregation, and were compared with the route's top over the guest in the perfect crystal. The median of three of our higher-energy boundaries stood for a polycrystal. Each was taken in its easiest direction, though a real polycrystal needs the harder ones too."], "members": [{"member": "Σ3 (111)[1-10] symmetric tilt boundary", "r²SCAN": 0.03, "PBEsol": 0.03, "RPBE": 0.03}, {"member": "Σ11 (113)[1-10] symmetric tilt boundary", "r²SCAN": -0.52, "PBEsol": -0.53, "RPBE": -0.43}, {"member": "Σ5 (310)[001] symmetric tilt boundary", "note": "For Pb as an interstitial, or on a site beside an interstitial Cu atom, at the boundary: in this narrow cell it can travel through its periodic image, by a closed row of displaced atoms or by leaving a part of itself behind, which is no lone defect's route. Such forms, and the hops whose proposed paths do so, were set aside. ", "r²SCAN": -1.41, "PBEsol": -1.43, "RPBE": -1.29}, {"member": "Σ5 (210)[001] symmetric tilt boundary", "note": "For Pb in place of Cu, with one Cu vacancy, at the boundary: its highest hop along [001] moves 5 atoms at once, by 8.9 Å in all, in a cell only 8.8 Å wide, so its barrier may depend on that width.", "r²SCAN": -1.59, "PBEsol": -1.63, "RPBE": -1.44}], "agreement": {"margin": 0.05, "all methods": {"on_each_member's_sign": {"agree": 3, "disagree": 0, "too_close_to_tell": 1}, "on_each_pair's_order": {"agree": 6, "disagree": 0}}, "PBEsol against r²SCAN": {"on_each_member's_sign": {"agree": 3, "disagree": 0, "too_close_to_tell": 1}, "on_each_pair's_order": {"agree": 6, "disagree": 0}, "mean_difference": -0.0175, "mean_absolute_difference_as_percent_of_the_mean_size": 2.0, "mean_absolute_difference_in_changes_between_members_as_percent_of_their_mean_size": 2.3}, "RPBE against r²SCAN": {"on_each_member's_sign": {"agree": 3, "disagree": 0, "too_close_to_tell": 1}, "on_each_pair's_order": {"agree": 6, "disagree": 0}, "mean_difference": 0.09, "mean_absolute_difference_as_percent_of_the_mean_size": 10.1, "mean_absolute_difference_in_changes_between_members_as_percent_of_their_mean_size": 8.3}}}, {"quantity": "activation energy in the easiest direction less the perfect crystal's, in eV", "methods_and_checks": ["r²SCAN forms and saddles in the DFT code, from a learned potential's search, with the other methods as single points on those structures, scaled to their own lattices. They're at 0 K, with one defect in a small periodic cell. Each activation energy counts from the lowest state in its own cell, so a boundary that binds the mover can have a higher one than the crystal and still carry more. H, B, C, N and O were made to travel only as interstitials. This sort missed its lab check, of activation energies in metals. Differences between guests in one metal were off by 0.41 eV, or 148% of their measured size. Differences between metals' self-diffusion were off by 0.50 eV, or 54% of their measured size. Most guests' measurements are of the triple product, which includes segregation, and were compared with the route's top over the guest in the perfect crystal. The median of three of our higher-energy boundaries stood for a polycrystal. Each was taken in its easiest direction, though a real polycrystal needs the harder ones too."], "members": [{"member": "Σ3 (111)[1-10] symmetric tilt boundary", "r²SCAN": -0.04, "PBEsol": -0.03, "RPBE": -0.05}, {"member": "Σ11 (113)[1-10] symmetric tilt boundary", "r²SCAN": -0.24, "PBEsol": -0.25, "RPBE": -0.22}, {"member": "Σ5 (310)[001] symmetric tilt boundary", "note": "For Pb as an interstitial, or on a site beside an interstitial Cu atom, at the boundary: in this narrow cell it can travel through its periodic image, by a closed row of displaced atoms or by leaving a part of itself behind, which is no lone defect's route. Such forms, and the hops whose proposed paths do so, were set aside. ", "r²SCAN": 0.09, "PBEsol": 0.03, "RPBE": 0.16}, {"member": "Σ5 (210)[001] symmetric tilt boundary", "note": "For Pb in place of Cu, with one Cu vacancy, at the boundary: its highest hop along [001] moves 5 atoms at once, by 8.9 Å in all, in a cell only 8.8 Å wide, so its barrier may depend on that width.", "RPBE": 0.05}]}, {"quantity": "activation energy of that mover's dilute flux in the easiest direction less the perfect crystal's, in eV (with the segregation energy counted)", "methods_and_checks": ["r²SCAN forms and saddles in the DFT code, from a learned potential's search, with the other methods as single points on those structures, scaled to their own lattices. They're at 0 K, with one defect in a small periodic cell. Each activation energy counts from the lowest state in its own cell, so a boundary that binds the mover can have a higher one than the crystal and still carry more. H, B, C, N and O were made to travel only as interstitials. This sort missed its lab check, of activation energies in metals. Differences between guests in one metal were off by 0.41 eV, or 148% of their measured size. Differences between metals' self-diffusion were off by 0.50 eV, or 54% of their measured size. Most guests' measurements are of the triple product, which includes segregation, and were compared with the route's top over the guest in the perfect crystal. The median of three of our higher-energy boundaries stood for a polycrystal. Each was taken in its easiest direction, though a real polycrystal needs the harder ones too."], "members": [{"member": "Σ3 (111)[1-10] symmetric tilt boundary"}, {"member": "Σ11 (113)[1-10] symmetric tilt boundary", "r²SCAN": -0.75, "PBEsol": -0.77, "RPBE": -0.64}, {"member": "Σ5 (310)[001] symmetric tilt boundary", "note": "For Pb as an interstitial, or on a site beside an interstitial Cu atom, at the boundary: in this narrow cell it can travel through its periodic image, by a closed row of displaced atoms or by leaving a part of itself behind, which is no lone defect's route. Such forms, and the hops whose proposed paths do so, were set aside. ", "r²SCAN": -1.32, "PBEsol": -1.4, "RPBE": -1.13}, {"member": "Σ5 (210)[001] symmetric tilt boundary", "note": "For Pb in place of Cu, with one Cu vacancy, at the boundary: its highest hop along [001] moves 5 atoms at once, by 8.9 Å in all, in a cell only 8.8 Å wide, so its barrier may depend on that width.", "r²SCAN": -1.58, "PBEsol": -1.61, "RPBE": -1.38}]}]}